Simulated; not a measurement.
{"property": "how strain changes a point defect's energies", "host": "crystalline InGaZnO4 with Ga and Zn ordered", "formula": "InGaZnO4", "defect": "Sn on a site of Ga paired with Zn on a site of Ga", "symbol": "Sn_Ga–Zn_Ga", "method": "Plane-wave PAW DFT, in a supercell of 168 sites with one k-point away from Γ, Gaussian smearing of 0.01 eV and no symmetry, at 0 K and without vibrations, dispersion or spin–orbit coupling. Each charge starts from its own lowest site, structure and spin, which a search of many sites, rebonded shapes and random moves had found in r²SCAN and HSE06, without strain and with an older build. HSE06 relaxed the atoms to 0.005 eV/Å without strain, and to 0.01 at each strain of the series. DD-r²SCAN, r²SCAN and HSEsol each moved the atoms again, without strain. Each method has its own lattice and elastic constants, and its cutoff's middle is 510 eV in HSE06, 570 eV in DD-r²SCAN, 570 eV in r²SCAN and 570 eV in HSEsol. DD-r²SCAN is a dielectric-dependent global hybrid on r²SCAN, whose 24.7% of exact exchange is the inverse of r²SCAN's optical permittivity. Each relaxed cell was searched for lower electronic states, with an open shell's net spin held. A strained one starts from the unstrained structure and magnetic order, so another form may come lower under strain. Dipoles come from the stress less the perfect supercell's, averaged over the defect's own symmetry. Charged formation energies have Kumagai and Oba's correction, with r²SCAN's static permittivity and its slope in the strain. Their dipoles take the band edge's own slope, in place of the program's estimated offset.", "known_error": "Against measurements, and as a share of their mean size, HSE06 missed the volumes of 12 dopants in Si, Ge, GaAs and diamond by 20% on average, the pressure shifts of 16 levels in Si, Ge, GaAs and InP by 19%, and the traceless dipoles of 6 defects in Si and diamond by 26%, with every clear sign right. Most of those levels' shifts are largely the band's own. No other host was checked, and so no oxide or nitride.", "definitions": "Strain and stress are positive in tension. The conventional cell's a lies along x and its b in the plane of x and y, and tensors are listed as xx, yy, zz, yz, xz and xy. The elastic dipole is minus the formation energy's slope in the strain, with the atoms' chemical potentials fixed. The relaxation volume is that energy's slope in the pressure, where 1 Å³ is 6.24 meV/GPa. It's the crystal's change of volume at a fixed number of sites. An atom's listed neighbours are only its nearest, and may leave out bonds that are over about a tenth longer. A charged defect's values depend on where its electrons go, and have the Fermi level tied to the valence band's top unless they name the conduction band. Where a strain splits either edge, dipoles and slopes take its mean, while the series takes the highest valence state and the lowest conduction one. Under biaxial strain the crystal is a film on the named plane with a free face, and under uniaxial stress a bar along the named direction with free sides, both by linear elasticity. The values hold only for the printed form and its copies under the host's symmetry. Any form on an unlike site or along an unlike bond wasn't strained, though it can lie close in energy and have slopes of the other sign.", "notes": ["All the methods share a supercell and k-point that needn't have the host's symmetry. Where an unpaired electron has nearly equal orbitals to choose from, that can pick one or turn the dipole.", "r²SCAN has no value for the charge +1, since its spin was shared out differently."], "host_crystal": {"space_group": "P2/m", "a_b_c_Å": {"HSE06": [5.751, 3.292, 8.862], "DD-r²SCAN": [5.718, 3.272, 8.774], "r²SCAN": [5.758, 3.296, 8.828], "HSEsol": [5.709, 3.269, 8.758]}, "β_in_HSE06_degrees": 103.1, "volume_per_atom_Å3": {"HSE06": 11.67, "DD-r²SCAN": 11.42, "r²SCAN": 11.65, "HSEsol": 11.37}, "bulk_modulus_GPa": {"HSE06": 171, "DD-r²SCAN": 189, "r²SCAN": 176, "HSEsol": 187}, "elastic_constants_in_HSE06_GPa": {"C11": 278, "C12": 146, "C13": 133, "C15": 8, "C22": 283, "C23": 132, "C25": -10, "C33": 206, "C35": 2, "C44": 73, "C46": -11, "C55": 71, "C66": 66}, "band_gap_eV": {"HSE06": 3.03, "DD-r²SCAN": 4.2, "r²SCAN": 1.79, "HSEsol": 3.04}, "gap_under_pressure_meV_per_GPa": {"HSE06": 23.1, "DD-r²SCAN": 23.0, "r²SCAN": 19.7, "HSEsol": 22.7}, "dipole_to_add_per_unit_charge_for_the_conduction_band_in_HSE06_eV": [6.1, 8.3, 1.0, 0.0, 0.0, 0.0]}, "states": [{"charge": 1, "net_spin_μB": 1, "structure_in_HSE06": {"point_group_within_0.04_Å": "1", "in_words": "One Sn has 5 O at 1.97 to 2.07 Å, and lies on a site of Ga, which in the perfect crystal has 5 neighbours at a mean 1.95 Å. One Zn has 4 O at 1.95 to 2.11 Å and 1 O at 2.32 Å, and lies 0.16 Å from a site of Ga, which in the perfect crystal has 5 neighbours at a mean 1.96 Å. The largest moments, in μB, are 0.76 on O.", "nearest_atoms_Å": ["Sn 0.93 0.06 1.26", "Zn -0.92 -0.06 -1.28", "O -0.93 0.07 -3.24", "O -1.89 -1.71 -0.89", "O -1.03 0.12 1.02", "O 1.88 1.80 1.15", "O 1.89 -1.68 1.17", "O 1.02 0.05 -0.80", "O 0.93 0.06 3.29", "O -1.87 1.81 -1.05"]}, "Bader_charges_and_volumes_in_HSE06": "Sn +2.52 e and 11.2 Å³; Zn +1.36 e and 10.0 Å³; the perfect host's Ga +1.99 e and 8.0 Å³; the perfect host's In +1.98 e and 11.6 Å³; the perfect host's O -1.33 e and 13.1 Å³; the perfect host's Zn +1.35 e and 9.8 Å³", "elastic_dipole_eV": {"HSE06": [11.9, 13.0, 16.6, -0.2, -0.1, 0.1], "DD-r²SCAN": [12.8, 14.0, 18.2, -0.2, -0.2, 0.1], "HSEsol": [11.8, 12.7, 16.1, -0.3, -0.3, 0.0]}, "relaxation_volume_Å3": {"HSE06": 13.7, "DD-r²SCAN": 13.4, "HSEsol": 12.1}, "relaxation_volume_with_the_Fermi_level_at_the_conduction_band_Å3": {"HSE06": 17.4, "DD-r²SCAN": 17.1, "HSEsol": 15.8}, "slopes_of_the_formation_energy": {"meV_per_%_of_biaxial_strain": {"(0 0 1)": {"HSE06": -35, "DD-r²SCAN": -44, "HSEsol": -47}}, "meV_per_%_of_strain_under_uniaxial_stress": {"[1 0 0]": {"HSE06": -5, "DD-r²SCAN": -6, "HSEsol": -9}}}}, {"charge": 0, "net_spin_μB": 0, "structure_in_HSE06": {"point_group_within_0.1_Å": "m", "in_words": "One Sn has 5 O at 1.94 to 2.06 Å, and lies on a site of Ga, which in the perfect crystal has 5 neighbours at a mean 1.95 Å. One Zn has 4 O at 1.98 to 2.05 Å, and lies on a site of Ga, which in the perfect crystal has 5 neighbours at a mean 1.96 Å.", "nearest_atoms_Å": ["Sn 0.97 0.00 1.25", "Zn -0.96 0.00 -1.27", "O -0.97 0.00 1.13", "O -0.90 0.00 -3.26", "O -1.85 1.74 -0.91", "O -1.86 -1.74 -0.91", "O 1.92 1.75 1.14", "O 1.92 -1.75 1.13", "O 1.00 0.00 3.28", "O 1.03 0.00 -0.81"]}, "Bader_charges_and_volumes_in_HSE06": "Sn +2.52 e and 11.2 Å³; Zn +1.35 e and 10.0 Å³", "elastic_dipole_eV": {"HSE06": [9.9, 11.6, 11.2, 0.0, 0.6, 0.0], "DD-r²SCAN": [10.5, 12.3, 12.0, 0.0, 0.5, 0.0], "r²SCAN": [9.8, 11.4, 11.3, 0.0, 0.5, 0.0], "HSEsol": [10.1, 11.7, 11.5, 0.0, 0.5, 0.0]}, "relaxation_volume_Å3": {"HSE06": 10.3, "DD-r²SCAN": 9.9, "r²SCAN": 10.0, "HSEsol": 9.6}, "slopes_of_the_formation_energy": {"meV_per_%_of_biaxial_strain": {"(0 0 1)": {"HSE06": -71, "DD-r²SCAN": -81, "r²SCAN": -73, "HSEsol": -78}}, "meV_per_%_of_strain_under_uniaxial_stress": {"[1 0 0]": {"HSE06": -12, "DD-r²SCAN": -13, "r²SCAN": -12, "HSEsol": -14}}}}], "levels": [{"transition": "(+1/0)", "above_the_valence_band_eV": {"HSE06": 0.22, "DD-r²SCAN": 0.77, "HSEsol": 0.11}, "growth_of_its_distance_from_the_valence_band_meV_per_GPa": {"HSE06": -21, "DD-r²SCAN": -22, "HSEsol": -16}, "growth_of_its_distance_from_the_conduction_band_meV_per_GPa": {"HSE06": 44, "DD-r²SCAN": 45, "HSEsol": 38}}], "agreement_of_the_methods": "Each of the defect's volumes and slopes has 3 to 4 methods. Of the 9 that aren't close to zero, they agree on every sign, and their range is a median 13% of the largest size. They agree on the order of the charges' volumes.", "series_in_HSE06": {"hydrostatic_pressure": {"volume_change_%": [-1.5, 0.0, 1.5], "pressure_GPa": [2.68, 0.0, -2.45], "band_gap_eV": [3.092, 3.032, 2.974], "charge_+1": {"change_in_formation_energy_meV": [219, 0, -215], "the_same_at_the_conduction_band_meV": [279, 0, -274], "mean_distance_from_Sn_to_its_5_nearest_O_Å": [2.0, 2.008, 2.015], "mean_distance_from_Zn_to_its_4_nearest_O_Å": [1.994, 2.005, 2.016]}, "charge_0": {"change_in_formation_energy_meV": [167, 0, -163], "mean_distance_from_Sn_to_its_5_nearest_O_Å": [1.996, 2.004, 2.011], "mean_distance_from_Zn_to_its_4_nearest_O_Å": [1.989, 2.001, 2.013]}, "(+1/0)_above_the_valence_band_eV": [0.168, 0.22, 0.273]}, "biaxial_strain_on_(0 0 1)": {"strain_%": [-2.0, -1.0, 0.0, 1.0, 2.0], "stress_GPa": [-5.47, -2.64, 0.0, 2.47, 4.77], "volume_change_per_unit_strain": 0.71, "band_gap_eV": [3.303, 3.166, 3.032, 2.904, 2.783], "rise_of_the_valence_top_beyond_its_mean_slope_meV": [0, 0, 0, -1, -5], "charge_+1": {"change_in_formation_energy_meV": [102, 43, 0, -30, -51], "the_same_at_the_conduction_band_meV": [372, 177, 0, -159, -300], "mean_distance_from_Sn_to_its_5_nearest_O_Å": [2.004, 2.006, 2.008, 2.01, 2.011], "mean_distance_from_Zn_to_its_4_nearest_O_Å": [1.979, 1.992, 2.005, 2.019, 2.033]}, "charge_0": {"change_in_formation_energy_meV": [169, 77, 0, -64, -118], "mean_distance_from_Sn_to_its_5_nearest_O_Å": [2.0, 2.002, 2.004, 2.006, 2.008], "mean_distance_from_Zn_to_its_4_nearest_O_Å": [1.979, 1.99, 2.001, 2.013, 2.026]}, "(+1/0)_above_the_valence_band_eV": [0.287, 0.254, 0.22, 0.186, 0.153]}, "uniaxial_stress_along_[1 0 0]": {"strain_%": [-1.0, 0.0, 1.0], "stress_GPa": [-1.73, 0.0, 1.7], "volume_change_per_unit_strain": 0.24, "band_gap_eV": [3.063, 3.032, 3.002], "charge_+1": {"change_in_formation_energy_meV": [5, 0, -5], "the_same_at_the_conduction_band_meV": [35, 0, -36], "mean_distance_from_Sn_to_its_5_nearest_O_Å": [2.007, 2.008, 2.008], "mean_distance_from_Zn_to_its_4_nearest_O_Å": [2.002, 2.005, 2.008]}, "charge_0": {"change_in_formation_energy_meV": [12, 0, -12], "mean_distance_from_Sn_to_its_5_nearest_O_Å": [2.004, 2.004, 2.004], "mean_distance_from_Zn_to_its_4_nearest_O_Å": [1.998, 2.001, 2.004]}, "(+1/0)_above_the_valence_band_eV": [0.228, 0.22, 0.213]}}, "run_times": ["HSE06 relaxation and search for lower states of the perfect supercell, in the DFT code (168 atoms): 39 s on one H100.", "HSE06 relaxation and search for lower states, in the DFT code, 2 runs (168 atoms): 30 to 34 s each on one H200.", "HSE06 relaxations and searches for lower states under strain of the perfect supercell, in the DFT code, 3 runs (168 atoms): 62 to 110 s each on one H200.", "HSE06 relaxations and searches for lower states under strain, in the DFT code, 2 runs (168 atoms): 188 to 236 s each on one H200.", "DD-r²SCAN relaxation and search for lower states of the perfect supercell, in the DFT code (168 atoms): 48 s on one H200.", "DD-r²SCAN relaxation and search for lower states, in the DFT code (168 atoms): 49 s on one H200.", "DD-r²SCAN relaxation and search for lower states, in the DFT code (168 atoms): 44 s on one H100.", "r²SCAN relaxation and search for lower states of the perfect supercell, in the DFT code (168 atoms): 88 s on 16 vCPUs (AMD EPYC).", "r²SCAN relaxation and search for lower states, in the DFT code, 2 runs (168 atoms): 119 to 329 s each on 16 vCPUs (AMD EPYC, Intel Xeon).", "HSEsol relaxation and search for lower states of the perfect supercell, in the DFT code (168 atoms): 53 s on one H200.", "HSEsol relaxation and search for lower states, in the DFT code, 2 runs (168 atoms): 42 to 52 s each on one H200."]}